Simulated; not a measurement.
{"series": "Adsorption of SiCl4 on the H-ended close-packed faces of group IV, beyond DFT", "what_changes": "the crystal", "about": "These values are gathered from the members' own records, and the series may have further members that aren't given here. A pair of members is compared in the methods that have both. The methods disagree on it if two put it in opposite orders, each by more than any stated margin, and it's otherwise too close to tell if one is within that margin. Signs are counted likewise. A percentage is null where the mean size is within the margin. Agreement between methods doesn't show that they're right.", "quantities": [{"quantity": "adsorption energy, in eV", "methods_and_checks": ["Plane-wave PAW DFT, with one adsorbate in a periodic slab's cell. A learned potential proposed the poses, r²SCAN+rVV10 relaxed the best, and the other functionals took its lowest structure, which they relaxed again on metals and left as it was elsewhere, so another form may be lower in them. Each value is for the lowest structure found in which the adsorbate stays whole, counted from the clean slab and the free adsorbate, and is negative for binding. A member that reacted in every start, or in effect in its lowest structure, is missing. Reactions weren't searched for and no barrier was calculated, so a member with no remark on a lower product may be only metastable too. Members can also differ in their cell, as each one's coverage shows, and unlike surfaces in their slab's thickness and in how fully they're ended. The methods beyond DFT are single points on r²SCAN+rVV10's structures. The RPA takes the whole slab and PBEsol's orbitals, and rSE adds renormalised single excitations. A CCSD(T)-corrected value is RPA+rSE's on the slab, or failing that r²SCAN+rVV10's, plus CCSD(T)'s difference from it on a capped cluster."], "members": [{"member": "diamond(111), with one H on each top C atom", "note": "1.1 per nm²; no bond to the surface; in r²SCAN+rVV10 its class is unchecked against measurements; in CCSD(T) its class is unchecked against measurements; a value beyond DFT has a doubt", "CCSD(T)-corrected": -0.31, "RPA+rSE": -0.31, "RPA": -0.25, "r²SCAN+rVV10": -0.35, "rev-vdW-DF2": -0.3, "RPBE-D3": -0.32, "HSE06-D3": -0.41, "ωB97M-V": -0.42}, {"member": "4H-SiC(000-1), with one H on each top C atom", "note": "1.0 per nm²; no bond to the surface; in r²SCAN+rVV10 its class is unchecked against measurements; in CCSD(T) its class is unchecked against measurements; a value beyond DFT has a doubt", "CCSD(T)-corrected": -0.31, "RPA+rSE": -0.32, "RPA": -0.26, "r²SCAN+rVV10": -0.34, "rev-vdW-DF2": -0.33, "RPBE-D3": -0.4, "HSE06-D3": -0.51, "ωB97M-V": -0.42}, {"member": "4H-SiC(0001), with one H on each top Si atom", "note": "1.0 per nm²; no bond to the surface; in r²SCAN+rVV10 its class is unchecked against measurements; in CCSD(T) its class is unchecked against measurements; a value beyond DFT has a doubt", "CCSD(T)-corrected": -0.26, "RPA+rSE": -0.25, "RPA": -0.21, "r²SCAN+rVV10": -0.28, "rev-vdW-DF2": -0.28, "RPBE-D3": -0.31, "HSE06-D3": -0.44, "ωB97M-V": -0.36}, {"member": "Si(111), with one H on each top Si atom", "note": "0.9 per nm²; no bond to the surface; in r²SCAN+rVV10 its class is unchecked against measurements; in CCSD(T) its class is unchecked against measurements", "CCSD(T)-corrected": -0.28, "RPA+rSE": -0.27, "RPA": -0.23, "r²SCAN+rVV10": -0.26, "rev-vdW-DF2": -0.28, "RPBE-D3": -0.29, "HSE06-D3": -0.41, "ωB97M-V": -0.34}], "agreement": {"margin": 0.05, "all methods": {"on_each_member's_sign": {"agree": 4, "disagree": 0}, "on_each_pair's_order": {"agree": 0, "disagree": 0, "too_close_to_tell": 6}}, "RPA+rSE against CCSD(T)-corrected": {"on_each_member's_sign": {"agree": 4, "disagree": 0}, "on_each_pair's_order": {"agree": 0, "disagree": 0, "too_close_to_tell": 6}, "mean_difference": 0.0025, "mean_absolute_difference_as_percent_of_the_mean_size": 2.6, "mean_absolute_difference_in_changes_between_members_as_percent_of_their_mean_size": null}, "RPA against CCSD(T)-corrected": {"on_each_member's_sign": {"agree": 4, "disagree": 0}, "on_each_pair's_order": {"agree": 0, "disagree": 0, "too_close_to_tell": 6}, "mean_difference": 0.0525, "mean_absolute_difference_as_percent_of_the_mean_size": 18.1, "mean_absolute_difference_in_changes_between_members_as_percent_of_their_mean_size": null}, "r²SCAN+rVV10 against CCSD(T)-corrected": {"on_each_member's_sign": {"agree": 4, "disagree": 0}, "on_each_pair's_order": {"agree": 0, "disagree": 0, "too_close_to_tell": 6}, "mean_difference": -0.0175, "mean_absolute_difference_as_percent_of_the_mean_size": 9.5, "mean_absolute_difference_in_changes_between_members_as_percent_of_their_mean_size": null}, "rev-vdW-DF2 against CCSD(T)-corrected": {"on_each_member's_sign": {"agree": 4, "disagree": 0}, "on_each_pair's_order": {"agree": 0, "disagree": 0, "too_close_to_tell": 6}, "mean_difference": -0.0075, "mean_absolute_difference_as_percent_of_the_mean_size": 4.3, "mean_absolute_difference_in_changes_between_members_as_percent_of_their_mean_size": null}, "RPBE-D3 against CCSD(T)-corrected": {"on_each_member's_sign": {"agree": 4, "disagree": 0}, "on_each_pair's_order": {"agree": 0, "disagree": 0, "too_close_to_tell": 6}, "mean_difference": -0.04, "mean_absolute_difference_as_percent_of_the_mean_size": 13.8, "mean_absolute_difference_in_changes_between_members_as_percent_of_their_mean_size": null}, "HSE06-D3 against CCSD(T)-corrected": {"on_each_member's_sign": {"agree": 4, "disagree": 0}, "on_each_pair's_order": {"agree": 0, "disagree": 0, "too_close_to_tell": 6}, "mean_difference": -0.152, "mean_absolute_difference_as_percent_of_the_mean_size": 52.6, "mean_absolute_difference_in_changes_between_members_as_percent_of_their_mean_size": null}, "ωB97M-V against CCSD(T)-corrected": {"on_each_member's_sign": {"agree": 4, "disagree": 0}, "on_each_pair's_order": {"agree": 0, "disagree": 0, "too_close_to_tell": 6}, "mean_difference": -0.095, "mean_absolute_difference_as_percent_of_the_mean_size": 32.8, "mean_absolute_difference_in_changes_between_members_as_percent_of_their_mean_size": null}}}]}